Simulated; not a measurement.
{"subject": "Segregation of In to the (11-22)[1-100] symmetric tilt boundary of Ru (hcp)", "series": ["Guests at the (11-22)[1-100] symmetric tilt boundary of Ru (hcp), in which the guest changes", "In at the grain boundaries of Ru (hcp), in which the boundary changes", "In at the (11-22)[1-100] symmetric tilt boundary of hcp metals, in which the host changes"], "method": "Plane-wave PAW r²SCAN, at a cutoff of 450 eV, with no spin–orbit coupling, zero-point energy or entropy. The periodic cell has 176 sites and one guest for every 0.95 nm² of the boundary, 10.1 Å from its images. Its size is fixed, and its second boundary, whose atoms are held, is 12.7 Å away. The learned potential PET-MAD proposed forms at the boundary from 19 starts. r²SCAN relaxed 4 of those forms, mostly the likeliest to be lowest. The perfect crystal, in a cell of 96 sites, was searched likewise. The starts had the guest both on sites and in holes, and an atom that it replaces goes to the perfect crystal. A guest beside a vacancy wasn't tried, and a large one may lie lower there. Relaxations ran to 0.015 eV/Å, looser than the program's default, on 4 k-points with a Gaussian smearing of 0.25 eV. Each energy is a single point on 25 k-points, at a smearing of 0.15 eV, with a search for lower electronic states, extrapolated to no smearing. In those the program solves a few k-points and interpolates to the rest, which isn't its default, and the search's trials take a coarser mesh. The other cells' meshes are about as dense. The other methods are such single points on r²SCAN's lowest structures, scaled to their own volume of Ru: PBEsol (360 eV, lengths × 0.9954) and RPBE (360 eV, lengths × 1.0116). Neighbours are an element's atoms up to 1.25 times as far as its nearest. A segregation energy is a form's energy less that of the guest's lowest form in the perfect crystal, so a negative one means that the boundary binds it. Whether the guest would dissolve or precipitate isn't tested.", "known_errors": "In our tests on 14 cases in metals, twice the area moved the lowest segregation energy by 0.04 eV on average (6% of the mean size, and at most 0.20 eV), and the change in the work of separation by 0.05 eV on average (5% of the mean size, and at most 0.39 eV). Harder searches on other potentials found a form over 0.05 eV lower, in the bulk or at the boundary, in none of 40 random cases, and on the faces in 1 of 40.", "lab_check": "This sort missed its lab check, of segregation energies in metals. Differences between guests' enthalpies in one metal were off by 0.43 eV, or 139% of their measured size. The median of three of our higher-energy boundaries stood for a polycrystal. Ours is the lowest site's energy at 0 K, while a measurement is made hot, and averages over many sites.", "clean_boundary": {"method": "r²SCAN", "crystal": "hcp", "disorientation_deg": 64.8, "energy_J_m2": 0.768, "excess_volume_A": 0.13, "work_of_separation_J_m2": 6.07, "roomiest_hole_radius_A": 2.03, "roomiest_hole_radius_in_the_bulk_A": 1.89, "repeat_in_coincidence_cells": 1, "found_by": "A search of 2,347 trials on interatomic potentials, ranked by the learned PET-MAD, varied the grains' slide, the boundary's number of atoms and its repeat, at the crystal's composition. r²SCAN relaxed the lowest candidates, and this is the lowest of those that ended soundly, or the simplest that ties with it."}, "in_the_perfect_crystal": [{"form": "in place of Ru", "r²SCAN": {"site_without_the_guest": {"neighbours": "12 Ru at a mean 2.67 Å", "Voronoi_volume_A3": 13.5}, "guest_to_neighbours_A": {"Ru": [2.72, 2.72, 2.72, 2.72, 2.72, 2.72, 2.76, 2.76, 2.76, 2.76, 2.76, 2.77]}, "guest_Voronoi_volume_A3": 14.6, "largest_move_of_the_host_A": 0.08, "guest_Bader_charge_e": 0.59}}], "at_the_boundary": [{"form": "in place of Ru, on the plane (the roomiest site)", "such_places_per_nm2": 8.46, "r²SCAN": {"site_without_the_guest": {"neighbours": "12 Ru at a mean 2.71 Å", "Voronoi_volume_A3": 14.2}, "guest_to_neighbours_A": {"Ru": [2.69, 2.77, 2.77, 2.77, 2.77, 2.78, 2.78, 2.78, 2.78, 2.78, 2.82, 2.82]}, "guest_Voronoi_volume_A3": 15.4, "largest_move_of_the_host_A": 0.11, "guest_Bader_charge_e": 0.58}}, {"form": "in place of Ru, 1.2 Å from the plane", "such_places_per_nm2": 16.92, "r²SCAN": {"site_without_the_guest": {"neighbours": "11 Ru at a mean 2.66 Å", "Voronoi_volume_A3": 13.8}, "guest_to_neighbours_A": {"Ru": [2.6, 2.7, 2.71, 2.71, 2.73, 2.74, 2.75, 2.75, 2.76, 2.77, 2.83]}, "guest_Voronoi_volume_A3": 15.1, "largest_move_of_the_host_A": 0.11, "guest_Bader_charge_e": 0.56}}, {"form": "in place of Ru, 2.3 Å from the plane", "such_places_per_nm2": 16.92, "r²SCAN": {"site_without_the_guest": {"neighbours": "12 Ru at a mean 2.68 Å", "Voronoi_volume_A3": 13.6}, "guest_to_neighbours_A": {"Ru": [2.72, 2.72, 2.73, 2.73, 2.74, 2.75, 2.76, 2.76, 2.77, 2.79, 2.8, 2.8]}, "guest_Voronoi_volume_A3": 14.8, "largest_move_of_the_host_A": 0.12}}, {"form": "in place of Ru, 3.5 Å from the plane (the tightest site)", "such_places_per_nm2": 16.92, "r²SCAN": {"site_without_the_guest": {"neighbours": "12 Ru at a mean 2.67 Å", "Voronoi_volume_A3": 13.4}, "guest_to_neighbours_A": {"Ru": [2.7, 2.71, 2.71, 2.72, 2.73, 2.73, 2.73, 2.74, 2.75, 2.76, 2.78, 2.79]}, "guest_Voronoi_volume_A3": 14.5, "largest_move_of_the_host_A": 0.1, "guest_Bader_charge_e": 0.58}}], "cohesion": {"method": "The cell is parted at the weakest cut that was found for the clean boundary (others may be as weak) by 13 Å of vacuum, with a dipole correction, and relaxed. The change in the work of separation is the guest's energy on the faces less that in its lowest form at the boundary (Rice and Wang's measure), so a positive one strengthens it and a negative one embrittles it. This is ideal brittle parting, with no plasticity, and it matters only as far as the guest gathers there. r²SCAN relaxed 3 of the potential's forms on the faces.", "lab_check": "This sort passed its lab check, of the sign of a guest's effect on cohesion in metals. Most of those measurements are loose, and the size of the change is unchecked.", "doubts": ["Some of these results are doubtful; see the notes after them."], "with_the_guest_in_its_lowest_form_on_or_just_under_either_face": {"form": "in place of Ru, 0.4 Å beyond the outermost plane of a face", "r²SCAN": {"site_without_the_guest": {"neighbours": "7 Ru at a mean 2.61 Å"}, "guest_off_that_site_A": 0.46, "guest_to_neighbours_A": {"Ru": [2.73, 2.79, 2.82, 2.83, 2.91, 2.94, 2.97]}, "largest_move_of_the_host_A": 0.13, "guest_Bader_charge_e": 0.34, "change_in_work_function_eV": -0.06, "segregation_energy_eV": -2.73}, "change_in_work_of_separation_eV_per_guest": {"r²SCAN": -2.14, "PBEsol": -2.23, "RPBE": -2.04}, "at_this_coverage": {"r²SCAN": {"J_m2": -0.36, "percent_of_the_clean_work": -6.0}}, "agreement": "The methods agree on the sign. In r²SCAN, PBEsol and RPBE it lowers the work of separation of the boundary. They span 0.19 eV, or 9% of the largest."}, "with_the_guest_left_where_that_cut_finds_it": "the same form", "notes_on_the_results": {"doubts": ["In r²SCAN, on the faces, the cell without the guest is magnetic, which may be an artefact."]}}, "structure": {"about": "The lowest form at the boundary, relaxed in r²SCAN, in Å, from the guest outwards. The boundary is normal to z.", "cell": [[9.367, 5.048, 0.0], [0.0, 10.095, 0.0], [0.0, 0.0, 25.381]], "atoms": "In 0.00 0.00 0.00; Ru -0.88 -2.55 0.00; Ru -0.02 -1.40 2.38; Ru -0.02 -1.40 -2.38; Ru 1.55 1.91 1.28; Ru 1.55 1.91 -1.28; Ru 2.38 -0.67 -1.28; Ru 2.38 -0.67 1.28; Ru -0.85 1.19 -2.37; Ru -0.85 1.19 2.37; Ru -0.84 2.66 0.00; Ru -2.43 -0.68 1.25; Ru -2.44 -0.68 -1.25; Ru 1.51 -3.18 1.25; Ru 1.51 -3.18 -1.25; Ru 1.52 0.44 3.50; Ru 1.52 0.44 -3.50; Ru -3.17 1.88 -1.25; Ru -3.17 1.88 1.25; Ru -0.02 3.67 2.32; Ru -0.02 3.67 -2.32; Ru 3.85 -2.45 0.00; Ru -0.83 -3.90 -2.33; Ru -0.83 -3.90 2.33; Ru 3.85 1.17 -2.34; Ru 3.85 1.17 2.34; Ru 3.86 2.61 0.00; Ru 4.67 0.07 0.00; Ru -3.18 -3.19 1.26; Ru -3.18 -3.19 -1.26; Ru 2.30 -2.08 3.51; Ru 2.30 -2.08 -3.51; Ru -0.82 -0.28 4.63; Ru -0.82 -0.28 -4.64; Ru -2.37 -2.08 3.51; Ru -2.37 -2.08 -3.51; Ru -3.17 0.44 -3.51; Ru -3.17 0.44 3.51; Ru -0.02 -4.98 0.00; Ru 2.32 4.41 -1.26; Ru 2.33 4.41 1.26; Ru 2.31 2.97 3.52; Ru 2.31 2.97 -3.52; Ru -0.04 2.24 4.64; Ru -0.04 2.24 -4.64; Ru -2.38 2.97 3.52; Ru -2.38 2.97 -3.52; Ru 4.67 -1.36 -2.32; Ru 4.67 -1.36 2.32; Ru -0.04 -2.80 4.62; Ru -0.04 -2.80 -4.62; Ru 3.86 -0.28 4.63; Ru 3.86 -0.28 -4.63; Ru 1.52 -1.01 5.79; Ru 1.52 -1.02 -5.79; Ru -2.37 -5.69 1.26; Ru -2.37 -5.70 -1.26; Ru 4.67 3.69 -2.33; Ru 4.67 3.69 2.33; Ru 2.30 1.51 5.78; Ru 2.30 1.50 -5.79; Ru -2.38 1.51 5.79; Ru -2.38 1.51 -5.79; Ru -3.16 -4.61 -3.52; Ru -3.16 -4.61 3.52; Ru -3.16 -1.02 5.79; Ru -3.16 -1.02 -5.79; Ru 1.52 5.48 3.51; Ru 1.52 5.48 -3.51; Ru 4.66 5.13 0.00; Ru 4.64 2.24 -4.64; Ru 4.64 2.24 4.63; Ru -0.04 0.79 6.91; Ru -0.04 0.79 -6.91; Ru -0.82 -5.33 4.63; Ru -0.82 -5.33 -4.64; Ru 2.30 -3.54 5.79; Ru 2.30 -3.54 -5.79; Ru -0.82 -1.73 6.91; Ru -0.82 -1.73 -6.92; Ru -2.38 -3.54 5.79; Ru -2.38 -3.54 -5.80; Ru 1.52 4.03 5.79; Ru 1.52 4.03 -5.79; Ru 3.85 6.21 -2.33; Ru 3.85 6.21 2.33; Ru 3.87 4.77 4.63; Ru 3.87 4.77 -4.63; Ru -0.82 3.32 6.91; Ru -0.82 3.32 -6.92; Ru 3.86 -1.73 6.91; Ru 3.86 -1.73 -6.91; Ru -0.04 -4.25 6.92; Ru -0.04 -4.25 -6.92; Ru 4.65 0.79 6.91; Ru 4.65 0.79 -6.91; Ru 2.30 0.06 8.07; Ru 2.30 0.05 -8.07; Ru -2.38 0.06 8.07; Ru -2.38 0.06 -8.07; Ru 1.52 -2.47 8.07; Ru 1.52 -2.47 -8.07; Ru 3.86 3.32 6.91; Ru 3.86 3.32 -6.91; Ru 1.52 2.58 8.07; Ru 1.52 2.58 -8.07; Ru -3.16 -6.06 5.79; Ru -3.16 -6.06 -5.79; Ru -3.16 -2.47 -8.07; Ru -3.16 -2.47 8.07; Ru -3.16 2.58 8.07; Ru -3.16 2.58 -8.07; Ru -0.03 -0.66 9.19; Ru -0.04 -0.66 -9.19; Ru -0.82 1.86 9.19; Ru -0.83 1.86 -9.19; Ru -0.82 -3.19 9.19; Ru -0.83 -3.19 -9.19; Ru -2.38 -4.99 8.07; Ru -2.38 -4.99 -8.07; Ru 4.65 7.29 -4.63; Ru 4.65 7.29 4.63; Ru 2.30 5.11 -8.07; Ru 2.30 5.11 8.07; Ru 3.86 1.86 9.19; Ru 3.86 1.86 -9.19; Ru 4.65 5.84 6.91; Ru 4.65 5.84 -6.91; Ru -0.04 4.38 9.19; Ru -0.04 4.38 -9.19; Ru 4.65 -0.66 9.19; Ru 4.65 -0.67 -9.19; Ru 1.50 1.14 10.37; Ru 1.50 1.14 -10.37; Ru 2.32 -1.38 10.37; Ru 2.32 -1.39 -10.37; Ru -2.36 -1.39 10.37; Ru -2.36 -1.39 -10.37; Ru -3.18 1.14 10.37; Ru -3.18 1.14 -10.37; Ru 1.50 -3.91 10.37; Ru 1.50 -3.91 -10.37; Ru 4.65 4.38 9.19; Ru 4.65 4.38 -9.19; Ru 2.32 3.66 10.37; Ru 2.32 3.66 -10.37; Ru -2.36 3.66 10.37; Ru -2.36 3.66 -10.37; Ru -0.83 0.43 11.44; Ru -0.83 0.43 -11.44; Ru -3.18 -3.91 10.37; Ru -3.18 -3.91 -10.37; Ru -0.03 -2.10 11.44; Ru -0.03 -2.10 -11.44; Ru -0.03 2.95 11.44; Ru -0.03 2.95 -11.44; Ru 3.85 0.43 11.44; Ru 3.85 0.43 -11.44; Ru 3.86 6.91 9.19; Ru 3.86 6.91 -9.19; Ru -0.83 -4.62 11.44; Ru -0.83 -4.62 -11.44; Ru 4.66 -2.10 11.44; Ru 4.66 -2.10 -11.44; Ru 4.66 2.95 11.44; Ru 4.66 2.95 -11.44; Ru 1.50 -0.30 12.69; Ru -3.18 -0.30 12.69; Ru 2.32 2.22 12.69; Ru -2.36 2.22 12.69; Ru 2.32 -2.83 12.69; Ru -2.36 -2.83 12.69; Ru 3.85 5.48 11.44; Ru 3.85 5.48 -11.44; Ru 1.50 4.74 12.69; Ru -3.18 -5.35 12.69"}, "run_times": ["relaxations with the learned potential PET-MAD, which propose the guest's sites, 3 runs (96 to 176 atoms): 186 to 349 s each on 16 vCPUs (AMD EPYC).", "r²SCAN relaxation, 5 runs (96 to 176 atoms): 79 to 690 s each on 8 vCPUs (AMD EPYC, Intel Xeon).", "r²SCAN single point, with a search for lower electronic states, in the DFT code, 2 runs (96 atoms): 659 to 3,491 s each on 8 vCPUs (AMD EPYC, Intel Xeon).", "PBEsol stresses of the perfect crystal, for its lattice, in the DFT code (2 atoms): 13 s on 16 vCPUs (AMD EPYC).", "PBEsol single point, with a search for lower electronic states, in the DFT code, 2 runs (96 atoms): 295 to 396 s each on 8 vCPUs (AMD EPYC, Intel Xeon).", "RPBE stresses of the perfect crystal, for its lattice, in the DFT code (2 atoms): 13 s on 16 vCPUs (AMD EPYC).", "RPBE single point, with a search for lower electronic states, in the DFT code, 2 runs (96 atoms): 255 to 1,150 s each on 8 vCPUs (AMD EPYC, Intel Xeon).", "r²SCAN relaxation, 5 runs (176 atoms): 204 to 260 s each on 16 vCPUs (AMD EPYC, Intel Xeon).", "r²SCAN single point, with a search for lower electronic states, in the DFT code, 2 runs (176 atoms): 58 to 324 s each on one H200.", "r²SCAN single point, with a search for lower electronic states, in the DFT code, 4 runs (176 atoms): 1,462 to 4,382 s each on 16 vCPUs (AMD EPYC 9755, Intel Xeon).", "PBEsol single point, with a search for lower electronic states, in the DFT code (176 atoms): 1,709 s on 16 vCPUs (Intel Xeon).", "PBEsol single point, with a search for lower electronic states, in the DFT code, 2 runs (176 atoms): 25 to 26 s each on one H200.", "RPBE single point, with a search for lower electronic states, in the DFT code (176 atoms): 645 s on 16 vCPUs (AMD EPYC).", "RPBE single point, with a search for lower electronic states, in the DFT code, 2 runs (176 atoms): 29 to 32 s each on one H200.", "r²SCAN relaxation, in which at least one calculation stopped for want of memory, 4 runs: 288 to 9,205 s each on 16 vCPUs (AMD EPYC, Intel Xeon).", "r²SCAN relaxation (176 atoms): 170 s on one H200.", "r²SCAN relaxation, 5 runs (176 to 177 atoms): 71 to 185 s each on one H100.", "r²SCAN single point, with a search for lower electronic states, in the DFT code, 2 runs (176 to 177 atoms): 121 to 123 s each on one H100.", "PBEsol single point, with a search for lower electronic states, in the DFT code (176 atoms): 32 s on one H100.", "RPBE single point, with a search for lower electronic states, in the DFT code (176 atoms): 36 s on one H100."]}